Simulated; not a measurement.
{"material": "Im-3m Mo(110) on P2₁/c As₂Se₃(010)", "family": "metals on semiconductors and insulators", "design": {"substrate": "As2Se3", "film": "Mo", "fit": 1}, "method": "Our DFT code. r²SCAN+rVV10 with PAW at 480 eV and a dipole correction, on two stoichiometric slabs that meet at one interface, in vacuum. A metal's slab is about 12 Å thick, and another's about 18 to 22 Å, or less in the densest crystals. The learned potential PET-MAD, with D3, thins the strained film, relaxes each slab's far face, and searches the placings of a few stored endings. It moves a magnetic metal, and some other magnets, only as a whole, and those thin as a usual metal does. For up to three pairs of endings, DFT then relaxes up to 6 Å on each side of the interface, with the rest of the film rigid, and the same atoms of each slab alone. The values are those of the pair with the highest work of separation less the cost of its two cuts, which is the potential's less what the bare slabs gain in DFT. Band edges are the unstrained bulk crystals' in HSE06, plus spin–orbit shifts from r²SCAN in VASP where an element is as heavy as Cu (in a magnet, only with Se, Br, Te or I). They are lined up by the atoms' potentials in each slab's middle, and followed to the interface along any field there. Where a metal's carriers enter r²SCAN's own bands, they are read just behind the relaxed atoms. The crystals were relaxed once beforehand in VASP's r²SCAN+rVV10, and PET-MAD ranked their faces.", "check_against_measurements": {"summary": "The barriers were compared with published measurements on 249 pairs, whatever face was measured and with a pair's two barriers related by its measured gap, and were 0.45 eV off for electrons and 0.53 for holes (root mean square), with the largest misses on wide gaps. Their differences between two substrates under one metal beat predicting none, though for electrons only narrowly without the gaps of over 5 eV, but those between two metals on one substrate didn't: they were 0.44 eV off against 0.38, though 70% of those measured at 0.2 eV or more had the right sign. The works were compared with those of 62 pairs, mostly from liquid drops on ceramics or glass and then raised by 28% (the median by which the solid metals' calculated surface energies exceed their liquids' measured surface tensions), and were 0.76 J/m² too high on average, most of all on nitrides, SiC and diamond, and their differences were worse than predicting none (1.04 against 0.54 J/m²). The dipole is unchecked. Where two metals' barriers were calculated to differ by 0.65 eV or more, the measured difference was typically a third of that, so a ranking of metals is the calculation's, and may not hold in real contacts. The 25 electron barriers that were calculated at 0.6 eV or less, with 1.5 eV or more for holes, were 0.5 eV too low on average. About a fifth of the library was added after this comparison: most of its magnets, ordered alloys and semimetals, every crystal of over 24 atoms, and those with Pr, Nd or a noble gas. Eleven electron barriers with those metals, seven of them Cr's, were then 0.77 eV off, or 0.43 without Cr on BN, which was 2.2 eV too low. Three more were stopped unfinished.", "properties": {"electron barrier": {"bar": "missed, with an error in a change of substrate of 0.63 eV, against a bar of 0.40 and 1.31 for predicting no change", "least_change_taken_as_resolved": "0.65 eV"}, "hole barrier": {"bar": "missed, with an error in a change of substrate of 0.80 eV, against a bar of 0.40 and 1.71 for predicting no change", "least_change_taken_as_resolved": "0.8 eV"}}, "failed": {"a barrier's change between two metals on one substrate": "an error of 0.44 eV, against a bar of 0.40 and 0.38 for predicting no change", "work of separation": "an error in a change of 1.04 J/m², against a bar of 0.45 and 0.54 for predicting no change"}}, "known_limit": "Against measurements of liquid metals on crystals with a gap, this method's works of separation did worse than predicting no change. They are those of ideal, clean faces, and can be many times the measured ones, above all on diamond, SiC and nitrides.", "no_result": "In the learned potential PET-MAD the two crystals' atoms mix at once, so the search found no abrupt interface.", "run_times": ["r²SCAN+rVV10 potentials and edges of a bulk crystal in our DFT code (20 atoms): 7 s on 16 vCPUs (AMD EPYC).", "HSE06 band edges of a bulk crystal in our DFT code (20 atoms): 35 s on 16 vCPUs (AMD EPYC)."]}